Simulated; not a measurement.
{"series": "Adsorption of ZrCl4 on wurtzite ZnO(10-10)", "what_changes": "how the surface is ended", "about": "These values are gathered from the members' own records, and the series may have further members that aren't given here. A pair of members is compared in the methods that have both. The methods disagree on it if two put it in opposite orders, each by more than any stated margin, and it's otherwise too close to tell if one is within that margin. Signs are counted likewise. A percentage is null where the mean size is within the margin. Agreement between methods doesn't show that they're right.", "quantities": [{"quantity": "adsorption energy, in eV", "methods_and_checks": ["Plane-wave PAW DFT, with one adsorbate in a periodic slab's cell. A learned potential proposed the poses, r²SCAN+rVV10 relaxed the best, and the other functionals took its lowest structure, which they relaxed again on metals and left as it was elsewhere, so another form may be lower in them. Each value is for the lowest structure found in which the adsorbate stays whole, counted from the clean slab and the free adsorbate, and is negative for binding. A member that reacted in every start, or in effect in its lowest structure, is missing. Reactions weren't searched for and no barrier was calculated, so a member with no remark on a lower product may be only metastable too. Members can also differ in their cell, as each one's coverage shows, and unlike surfaces in their slab's thickness and in how fully they're ended."], "members": [{"member": "bare wurtzite ZnO(10-10)", "note": "0.7 per nm²; Zr bonded to the surface's O at 2.02 Å; its class is unchecked against measurements", "r²SCAN+rVV10": -4.12, "rev-vdW-DF2": -3.54, "RPBE-D3": -3.49, "HSE06-D3": -4.33, "ωB97M-V": -4.3}, {"member": "fluorinated wurtzite ZnO(10-10), with 11.9 F per nm²", "note": "0.7 per nm²; Zr bonded to the surface's O at 2.04 Å, with 3 Zn–F bonds of the slab opened; counted from a metastable form of the clean slab; the search also met a lower product of a reaction, at -2.85 eV in r²SCAN+rVV10; its class is unchecked against measurements", "r²SCAN+rVV10": -2.5, "rev-vdW-DF2": -1.48, "RPBE-D3": -0.75, "HSE06-D3": -2.14, "ωB97M-V": -2.42}, {"member": "hydroxylated wurtzite ZnO(10-10), with 3.0 terminal OH, 3.0 bridging OH and 3.0 H₂O per nm²", "note": "0.7 per nm²; Zr bonded to the surface's O at 2.21 Å, hydrogen-bonded, with 1 O–H bond of the slab opened; its class is unchecked against measurements", "r²SCAN+rVV10": -2.32, "rev-vdW-DF2": -1.84, "RPBE-D3": -1.88, "HSE06-D3": -2.41, "ωB97M-V": -2.54}], "agreement": {"margin": 0.05, "all methods": {"on_each_member's_sign": {"agree": 3, "disagree": 0}, "on_each_pair's_order": {"agree": 2, "disagree": 1}}, "rev-vdW-DF2 against r²SCAN+rVV10": {"on_each_member's_sign": {"agree": 3, "disagree": 0}, "on_each_pair's_order": {"agree": 2, "disagree": 1}, "mean_difference": 0.693, "mean_absolute_difference_as_percent_of_the_mean_size": 23.3, "mean_absolute_difference_in_changes_between_members_as_percent_of_their_mean_size": 30.0}, "RPBE-D3 against r²SCAN+rVV10": {"on_each_member's_sign": {"agree": 3, "disagree": 0}, "on_each_pair's_order": {"agree": 2, "disagree": 1}, "mean_difference": 0.94, "mean_absolute_difference_as_percent_of_the_mean_size": 31.5, "mean_absolute_difference_in_changes_between_members_as_percent_of_their_mean_size": 72.8}, "HSE06-D3 against r²SCAN+rVV10": {"on_each_member's_sign": {"agree": 3, "disagree": 0}, "on_each_pair's_order": {"agree": 2, "disagree": 1}, "mean_difference": 0.02, "mean_absolute_difference_as_percent_of_the_mean_size": 7.4, "mean_absolute_difference_in_changes_between_members_as_percent_of_their_mean_size": 31.7}, "ωB97M-V against r²SCAN+rVV10": {"on_each_member's_sign": {"agree": 3, "disagree": 0}, "on_each_pair's_order": {"agree": 2, "disagree": 1}, "mean_difference": -0.107, "mean_absolute_difference_as_percent_of_the_mean_size": 5.4, "mean_absolute_difference_in_changes_between_members_as_percent_of_their_mean_size": 16.7}}}]}